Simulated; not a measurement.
{"formula": "Bi7Nb3O18", "space_group": "P1", "property": "surface energy and band edges", "of": {"face": "(1 0 0)", "terminations": ["O, with O at 0.08 Å, O at 0.17 Å and 2 Nb at 0.36 Å beneath it as cut", "O, with Bi at 0.15 Å beneath it as cut"]}, "method": {"name": "r²SCAN on a slab", "program": "dft"}, "notes": ["The slab's two sides differ, so its energy and stress are their means, and any pair of numbers is in the order of the terminations.", "The slab is bare and stoichiometric. A learned potential (PET-OMat) chose its cut.", "The values leave out spin–orbit coupling."], "caution": "Some of these results are doubtful; see the notes after them.", "values": {"mean_surface_energy_J_per_m2": null, "ionisation_energy_eV": null, "electron_affinity_eV": null}, "structure": {"cell": {"a": 6.668, "b": 7.623, "c": 16.656, "alpha": 103.24, "beta": 94.14, "gamma": 89.88}, "sites": [["Bi", "1a", 0, 0, 0], ["Bi", "1a", 0.0015, 0.4763, 0.9748], ["Bi", "1a", 0.1232, 0.5371, 0.6171], ["Bi", "1a", 0.1406, 0.034, 0.585], ["Bi", "1a", 0.2925, 0.9032, 0.7952], ["Bi", "1a", 0.3558, 0.3866, 0.7932], ["Bi", "1a", 0.4653, 0.7543, 0.0148], ["Bi", "1a", 0.4717, 0.2506, 0.0156], ["Bi", "1a", 0.6207, 0.8027, 0.6151], ["Bi", "1a", 0.6341, 0.2884, 0.5858], ["Bi", "1a", 0.6558, 0.0942, 0.1995], ["Bi", "1a", 0.7116, 0.5876, 0.1878], ["Bi", "1a", 0.9094, 0.7052, 0.4107], ["Bi", "1a", 0.9807, 0.2176, 0.4032], ["Nb", "1a", 0.1827, 0.8373, 0.1869], ["Nb", "1a", 0.1871, 0.3336, 0.1899], ["Nb", "1a", 0.4289, 0.4612, 0.4153], ["Nb", "1a", 0.4283, 0.9552, 0.409], ["Nb", "1a", 0.828, 0.6408, 0.7931], ["Nb", "1a", 0.832, 0.1337, 0.7889], ["O", "1a", 0.1171, 0.5028, 0.4337], ["O", "1a", 0.1224, 0.9274, 0.4429], ["O", "1a", 0.1278, 0.5774, 0.7581], ["O", "1a", 0.1327, 0.1736, 0.7752], ["O", "1a", 0.1322, 0.5953, 0.1989], ["O", "1a", 0.1592, 0.312, 0.0578], ["O", "1a", 0.1628, 0.7367, 0.0595], ["O", "1a", 0.2405, 0.0745, 0.1568], ["O", "1a", 0.2865, 0.8257, 0.6622], ["O", "1a", 0.3016, 0.9282, 0.2965], ["O", "1a", 0.3054, 0.9779, 0.9635], ["O", "1a", 0.3088, 0.3613, 0.2959], ["O", "1a", 0.3125, 0.4678, 0.9316], ["O", "1a", 0.3326, 0.3179, 0.644], ["O", "1a", 0.3511, 0.217, 0.4355], ["O", "1a", 0.4593, 0.9723, 0.5348], ["O", "1a", 0.4656, 0.6941, 0.39], ["O", "1a", 0.4696, 0.562, 0.5333], ["O", "1a", 0.4891, 0.3628, 0.1545], ["O", "1a", 0.4911, 0.7858, 0.1557], ["O", "1a", 0.5519, 0.0939, 0.8005], ["O", "1a", 0.5569, 0.6995, 0.7945], ["O", "1a", 0.6403, 0.0342, 0.0708], ["O", "1a", 0.6926, 1.0045, 0.3986], ["O", "1a", 0.6964, 0.3936, 0.3994], ["O", "1a", 0.7347, 0.5231, 0.0625], ["O", "1a", 0.7759, 0.1363, 0.6702], ["O", "1a", 0.7879, 0.5348, 0.6638], ["O", "1a", 0.8018, 0.4079, 0.8187], ["O", "1a", 0.8816, 0.7772, 0.5374], ["O", "1a", 0.8963, 0.8797, 0.7609], ["O", "1a", 0.9068, 0.1592, 0.9102], ["O", "1a", 0.9094, 0.8968, 0.1963], ["O", "1a", 0.9101, 0.2941, 0.2004], ["O", "1a", 0.9254, 0.7499, 0.9043], ["O", "1a", 0.9693, 0.2602, 0.5312]], "relaxed_in": "r²SCAN", "starting_structure": "a guess, made by putting other elements into another crystal's structure, and relaxing or resizing it with learned potentials", "slab": {"atoms": 168, "thickness_A": 19.9, "surface_cell": {"a": 7.62, "b": 16.66, "gamma": 103.2}}}, "ground_state": {"method": "r²SCAN", "program": "dft", "energy_above_hull_meV_per_atom": 1, "magnetic_order": "none"}, "notes_on_the_results": {"notes": ["As cut, the slab has an electric field inside, from a polar cut or from charge that passes between its sides, and it wasn't relaxed. Another termination of this face needn't have one. Such a field tilts a slab's levels, and makes its energy depend on its thickness. So its figures are unreliable, and none is given as a value.", "The cut breaks 10.5 Bi–O (2.18 to 2.68 Å) and 1.6 Nb–O (1.86 to 1.92 Å) bonds per nm², besides 5.7 Bi–O (2.73 to 2.97 Å) contacts, for the two new faces together.", "The remaining notes are on the crystal's structure and ground state.", "Without spin–orbit coupling, a wide gap in r²SCAN of an oxide of Bi is typically within about 10% of the measured edge of absorption."], "on_the_method": {"known_error": "None applies, since it gives no value."}}, "run_times": {"this_property": ["The learned potential PET-OMat, first guess at the structure, which DFT may not use (56 atoms): 18 s on 4 vCPUs (AMD EPYC).", "The learned potential PET-OMat, screening and relaxations of candidate slabs, 6 runs: from 4.0 min (at most 128 atoms, 1 face) to 20 min (at most 128 atoms, 9 faces) on 16 vCPUs (AMD EPYC), summing to 48 min.", "r²SCAN single point, 35 runs: from 36 s (56 atoms, 18 k-points) to 27 min (168 atoms, 36 k-points, cell with vacuum) on 16 vCPUs, summing to 4.8 h.", "r²SCAN relaxation in a fixed cell, 4 runs (3 k-points, cell with vacuum): from 76 s (112 atoms, 9 steps) to 3.4 min (168 atoms, 9 steps) on 16 vCPUs, summing to 9.6 min.", "r²SCAN single point with band energies, 4 runs: from 18 s (56 atoms, 9 k-points, bands at 1 k-point) to 13 min (168 atoms, 6 k-points, bands at 17 k-points, cell with vacuum) on 16 vCPUs, summing to 19 min.", "HSE06 single point with band energies (56 atoms, 12 k-points, bands at 2 k-points): 2.3 min on 32 vCPUs (Intel Xeon).", "HSE06 single point (112 atoms, 2 k-points, cell with vacuum): 4.9 min on 16 vCPUs (Intel Xeon).", "Together these used 100 vCPU-hours.", "These runs were for 10 cuts of its faces together."]}}